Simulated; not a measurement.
{"series": "Ordered monolayers: R = pentafluorophenyl; bare monoclinic WO₃(001); 1.84 molecules per nm²", "what_changes": "the head", "about": "These values are gathered from the members' own records, and the series may have further members that aren't given here. A pair of members is compared in the methods that have both. The methods disagree on it if two put it in opposite orders, each by more than any stated margin, and it's otherwise too close to tell if one is within that margin. Signs are counted likewise. A percentage is null where the mean size is within the margin. Agreement between methods doesn't show that they're right.", "quantities": [{"quantity": "the energy of the equation, per molecule, in eV", "methods_and_checks": ["Plane-wave PAW DFT in VASP 6.6.1, at 0 K with no vibrations. rev-vdW-DF2 relaxed the structures, and r²SCAN+rVV10, optB88-vdW and BEEF-vdW are single points on those. These calculations missed our marks against measured monolayers, as their changes of work function are off by 69 to 87%, mostly too negative, and their energies are unchecked. A second, harder search of 55 random layers found a packing over 0.1 eV lower for 3 of them, by up to 0.3 eV (16%). It moved their changes of work function, which depend strongly on the packing, by about 0.14 eV (12%) on average, and by up to 1.6 eV."], "members": [{"member": "R–COOH → RCOO* + H*", "note": "Protons moved as it relaxed. In each cell the molecules have given none to the face, where by the equation they give 1. The values are of the relaxed structure.", "rev-vdW-DF2": -1.46, "r²SCAN+rVV10": -1.64, "optB88-vdW": -1.69, "BEEF-vdW": -1.04}, {"member": "R–PO(OH)₂ → RPO₃H* + H*", "note": "Protons moved as it relaxed. In each cell the molecules have given none to the face, where by the equation they give 1. The values are of the relaxed structure.", "rev-vdW-DF2": -2.15, "r²SCAN+rVV10": -2.32, "optB88-vdW": -2.42, "BEEF-vdW": -1.66}, {"member": "R–SH → RS* + H*", "note": "Protons moved as it relaxed. In each cell the molecules have given none to the face, where by the equation they give 1. The values are of the relaxed structure.", "rev-vdW-DF2": -0.91, "r²SCAN+rVV10": -1.05, "optB88-vdW": -1.14, "BEEF-vdW": -0.59}], "agreement": {"margin": 0.1, "all methods": {"on_each_member's_sign": {"agree": 3, "disagree": 0}, "on_each_pair's_order": {"agree": 3, "disagree": 0}}, "r²SCAN+rVV10 against rev-vdW-DF2": {"on_each_member's_sign": {"agree": 3, "disagree": 0}, "on_each_pair's_order": {"agree": 3, "disagree": 0}, "mean_difference": -0.163, "mean_absolute_difference_as_percent_of_the_mean_size": 10.8, "mean_absolute_difference_in_changes_between_members_as_percent_of_their_mean_size": 3.2}, "optB88-vdW against rev-vdW-DF2": {"on_each_member's_sign": {"agree": 3, "disagree": 0}, "on_each_pair's_order": {"agree": 3, "disagree": 0}, "mean_difference": -0.243, "mean_absolute_difference_as_percent_of_the_mean_size": 16.2, "mean_absolute_difference_in_changes_between_members_as_percent_of_their_mean_size": 3.2}, "BEEF-vdW against rev-vdW-DF2": {"on_each_member's_sign": {"agree": 3, "disagree": 0}, "on_each_pair's_order": {"agree": 3, "disagree": 0}, "mean_difference": 0.41, "mean_absolute_difference_as_percent_of_the_mean_size": 27.2, "mean_absolute_difference_in_changes_between_members_as_percent_of_their_mean_size": 13.7}}}, {"quantity": "the change of work function, in eV", "methods_and_checks": ["Plane-wave PAW DFT in VASP 6.6.1, at 0 K with no vibrations. rev-vdW-DF2 relaxed the structures, and r²SCAN+rVV10, optB88-vdW and BEEF-vdW are single points on those. These calculations missed our marks against measured monolayers, as their changes of work function are off by 69 to 87%, mostly too negative, and their energies are unchecked. A second, harder search of 55 random layers found a packing over 0.1 eV lower for 3 of them, by up to 0.3 eV (16%). It moved their changes of work function, which depend strongly on the packing, by about 0.14 eV (12%) on average, and by up to 1.6 eV."], "members": [{"member": "R–COOH → RCOO* + H*", "note": "Protons moved as it relaxed. In each cell the molecules have given none to the face, where by the equation they give 1. The values are of the relaxed structure.", "rev-vdW-DF2": -0.81, "r²SCAN+rVV10": -0.83, "optB88-vdW": -0.81, "BEEF-vdW": -0.79}, {"member": "R–PO(OH)₂ → RPO₃H* + H*", "note": "Protons moved as it relaxed. In each cell the molecules have given none to the face, where by the equation they give 1. The values are of the relaxed structure.", "rev-vdW-DF2": -0.76, "r²SCAN+rVV10": -0.78, "optB88-vdW": -0.76, "BEEF-vdW": -0.76}, {"member": "R–SH → RS* + H*", "note": "Protons moved as it relaxed. In each cell the molecules have given none to the face, where by the equation they give 1. The values are of the relaxed structure.", "rev-vdW-DF2": -0.43, "r²SCAN+rVV10": -0.42, "optB88-vdW": -0.42, "BEEF-vdW": -0.4}], "agreement": {"margin": 0.3, "all methods": {"on_each_member's_sign": {"agree": 3, "disagree": 0}, "on_each_pair's_order": {"agree": 2, "disagree": 0, "too_close_to_tell": 1}}, "r²SCAN+rVV10 against rev-vdW-DF2": {"on_each_member's_sign": {"agree": 3, "disagree": 0}, "on_each_pair's_order": {"agree": 2, "disagree": 0, "too_close_to_tell": 1}, "mean_difference": -0.01, "mean_absolute_difference_as_percent_of_the_mean_size": 2.5, "mean_absolute_difference_in_changes_between_members_as_percent_of_their_mean_size": null}, "optB88-vdW against rev-vdW-DF2": {"on_each_member's_sign": {"agree": 3, "disagree": 0}, "on_each_pair's_order": {"agree": 2, "disagree": 0, "too_close_to_tell": 1}, "mean_difference": 0.00333, "mean_absolute_difference_as_percent_of_the_mean_size": 0.5, "mean_absolute_difference_in_changes_between_members_as_percent_of_their_mean_size": null}, "BEEF-vdW against rev-vdW-DF2": {"on_each_member's_sign": {"agree": 3, "disagree": 0}, "on_each_pair's_order": {"agree": 2, "disagree": 0, "too_close_to_tell": 1}, "mean_difference": 0.0167, "mean_absolute_difference_as_percent_of_the_mean_size": 2.5, "mean_absolute_difference_in_changes_between_members_as_percent_of_their_mean_size": null}}}]}